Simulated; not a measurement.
{"series": "Ordered monolayers: R = biphenyl-4-yl; bare Ta(110); 3.72 molecules per nm²", "what_changes": "the head", "about": "These values are gathered from the members' own records, and the series may have further members that aren't given here. A pair of members is compared in the methods that have both. The methods disagree on it if two put it in opposite orders, each by more than any stated margin, and it's otherwise too close to tell if one is within that margin. Signs are counted likewise. A percentage is null where the mean size is within the margin. Agreement between methods doesn't show that they're right.", "quantities": [{"quantity": "the energy of the equation, per molecule, in eV", "methods_and_checks": ["Plane-wave PAW DFT in VASP 6.6.1, at 0 K with no vibrations. rev-vdW-DF2 relaxed the structures, and r²SCAN+rVV10, optB88-vdW and BEEF-vdW are single points on those. These calculations missed our marks against measured monolayers, as their changes of work function are off by 69 to 87%, mostly too negative, and their energies are unchecked. A second, harder search of 55 random layers found a packing over 0.1 eV lower for 3 of them, by up to 0.3 eV (16%). It moved their changes of work function, which depend strongly on the packing, by about 0.14 eV (12%) on average, and by up to 1.6 eV."], "members": [{"member": "R–COOH → RCOO* + ½ H₂", "note": "A carboxylate has bent over, and binds through its carbon too, with two single C–O bonds. Its dipole is unlike the upright form's.", "rev-vdW-DF2": -4.01, "r²SCAN+rVV10": -4.43, "optB88-vdW": -4.26, "BEEF-vdW": -3.39}, {"member": "R–PO(OH)₂ → RPO₃H* + ½ H₂", "rev-vdW-DF2": -3.6, "r²SCAN+rVV10": -3.89, "optB88-vdW": -3.98, "BEEF-vdW": -3.12}, {"member": "R–SH → RS* + ½ H₂", "note": "Another packing fell 0.55 eV a molecule lower in rev-vdW-DF2, as its S–C bond parted, so this layer may not last.", "rev-vdW-DF2": -3.38, "r²SCAN+rVV10": -3.7, "optB88-vdW": -3.54, "BEEF-vdW": -3.01}], "agreement": {"margin": 0.1, "all methods": {"on_each_member's_sign": {"agree": 3, "disagree": 0}, "on_each_pair's_order": {"agree": 3, "disagree": 0}}, "r²SCAN+rVV10 against rev-vdW-DF2": {"on_each_member's_sign": {"agree": 3, "disagree": 0}, "on_each_pair's_order": {"agree": 3, "disagree": 0}, "mean_difference": -0.343, "mean_absolute_difference_as_percent_of_the_mean_size": 9.4, "mean_absolute_difference_in_changes_between_members_as_percent_of_their_mean_size": 20.6}, "optB88-vdW against rev-vdW-DF2": {"on_each_member's_sign": {"agree": 3, "disagree": 0}, "on_each_pair's_order": {"agree": 3, "disagree": 0}, "mean_difference": -0.263, "mean_absolute_difference_as_percent_of_the_mean_size": 7.2, "mean_absolute_difference_in_changes_between_members_as_percent_of_their_mean_size": 34.9}, "BEEF-vdW against rev-vdW-DF2": {"on_each_member's_sign": {"agree": 3, "disagree": 0}, "on_each_pair's_order": {"agree": 3, "disagree": 0}, "mean_difference": 0.49, "mean_absolute_difference_as_percent_of_the_mean_size": 13.4, "mean_absolute_difference_in_changes_between_members_as_percent_of_their_mean_size": 39.7}}}, {"quantity": "the change of work function, in eV", "methods_and_checks": ["Plane-wave PAW DFT in VASP 6.6.1, at 0 K with no vibrations. rev-vdW-DF2 relaxed the structures, and r²SCAN+rVV10, optB88-vdW and BEEF-vdW are single points on those. These calculations missed our marks against measured monolayers, as their changes of work function are off by 69 to 87%, mostly too negative, and their energies are unchecked. A second, harder search of 55 random layers found a packing over 0.1 eV lower for 3 of them, by up to 0.3 eV (16%). It moved their changes of work function, which depend strongly on the packing, by about 0.14 eV (12%) on average, and by up to 1.6 eV."], "members": [{"member": "R–COOH → RCOO* + ½ H₂", "note": "A carboxylate has bent over, and binds through its carbon too, with two single C–O bonds. Its dipole is unlike the upright form's.", "rev-vdW-DF2": -1.27, "r²SCAN+rVV10": -1.42, "optB88-vdW": -1.22, "BEEF-vdW": -1.17}, {"member": "R–PO(OH)₂ → RPO₃H* + ½ H₂", "rev-vdW-DF2": -2.35, "r²SCAN+rVV10": -2.58, "optB88-vdW": -2.31, "BEEF-vdW": -2.27}, {"member": "R–SH → RS* + ½ H₂", "note": "Another packing fell 0.55 eV a molecule lower in rev-vdW-DF2, as its S–C bond parted, so this layer may not last.", "rev-vdW-DF2": -1.7, "r²SCAN+rVV10": -1.87, "optB88-vdW": -1.66, "BEEF-vdW": -1.61}], "agreement": {"margin": 0.3, "all methods": {"on_each_member's_sign": {"agree": 3, "disagree": 0}, "on_each_pair's_order": {"agree": 3, "disagree": 0}}, "r²SCAN+rVV10 against rev-vdW-DF2": {"on_each_member's_sign": {"agree": 3, "disagree": 0}, "on_each_pair's_order": {"agree": 3, "disagree": 0}, "mean_difference": -0.183, "mean_absolute_difference_as_percent_of_the_mean_size": 10.3, "mean_absolute_difference_in_changes_between_members_as_percent_of_their_mean_size": 7.4}, "optB88-vdW against rev-vdW-DF2": {"on_each_member's_sign": {"agree": 3, "disagree": 0}, "on_each_pair's_order": {"agree": 3, "disagree": 0}, "mean_difference": 0.0433, "mean_absolute_difference_as_percent_of_the_mean_size": 2.4, "mean_absolute_difference_in_changes_between_members_as_percent_of_their_mean_size": 0.9}, "BEEF-vdW against rev-vdW-DF2": {"on_each_member's_sign": {"agree": 3, "disagree": 0}, "on_each_pair's_order": {"agree": 3, "disagree": 0}, "mean_difference": 0.09, "mean_absolute_difference_as_percent_of_the_mean_size": 5.1, "mean_absolute_difference_in_changes_between_members_as_percent_of_their_mean_size": 1.9}}}]}